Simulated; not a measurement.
{"series": "On the (100) face of a rock-salt oxide, NbCl₅ converts the oxide: a metal atom leaves with Cl ligands, and the rest of the reagent stays", "what_changes": "the compound", "about": "These values are gathered from the members' own records, and the series may have further members that aren't given here. A pair of members is compared in the methods that have both. The methods disagree on it if two put it in opposite orders, each by more than any stated margin, and it's otherwise too close to tell if one is within that margin. Signs are counted likewise. A percentage is null where the mean size is within the margin. Agreement between methods doesn't show that they're right.", "quantities": [{"quantity": "the energy of the conversion, in eV", "methods_and_checks": ["A model of a step in thermal atomic layer etching. Materials and reagents are varied systematically, so this pair needn't be a known or workable etch. Each value is the energy of its equation's right side less the left, so a large positive one is a very unfavourable step. What isn't in square brackets is a gas. Each gas is the one written molecule, though some would condense or form dimers, as those of Al and Ga do strongly. A conversion counts from the free reagent and the bare surface, so it includes the binding of all that stays. The merely adsorbed reagent may lie far lower, so a negative value doesn't show that the oxide is etched. Plane-wave PAW DFT, with no zero-point terms. Learned potentials proposed the structures, r²SCAN+rVV10 converged them, and any other method is a single point on those. RPBE has no dispersion term, so can put a state that dispersion binds, as it does a large adsorbed molecule, far too high. This sort of step hasn't been checked against measurements on surfaces. With two or more ligands on the atom, one search alone can miss a far lower form. "], "members": [{"member": "CoO", "note": "[surface] + NbCl₅ → [converted surface, 3 Cl] + CoCl₂. HSE06-D3(BJ) and rev-vdW-DF2 are less sure here.", "r²SCAN+rVV10": -2.5, "HSE06-D3(BJ)": -2.58, "rev-vdW-DF2": -2.76, "RPBE": -2.08}, {"member": "MgO", "note": "[surface] + NbCl₅ → [converted surface, 3 Cl] + MgCl₂.", "r²SCAN+rVV10": -1.42, "HSE06-D3(BJ)": -1.83, "rev-vdW-DF2": -1.2, "RPBE": -0.73, "ωB97M-V": -1.81}, {"member": "NiO", "note": "[surface] + NbCl₅ → [converted surface, 3 Cl] + NiCl₂. HSE06-D3(BJ) is less sure here.", "r²SCAN+rVV10": -1.7, "HSE06-D3(BJ)": -2.09, "rev-vdW-DF2": -2.3, "RPBE": -1.56}], "agreement": {"margin": 0.03, "all methods but RPBE": {"on_each_member's_sign": {"agree": 3, "disagree": 0}, "on_each_pair's_order": {"agree": 3, "disagree": 0}}, "all methods": {"on_each_member's_sign": {"agree": 3, "disagree": 0}, "on_each_pair's_order": {"agree": 3, "disagree": 0}}, "HSE06-D3(BJ) against r²SCAN+rVV10": {"on_each_member's_sign": {"agree": 3, "disagree": 0}, "on_each_pair's_order": {"agree": 3, "disagree": 0}, "mean_difference": -0.293, "mean_absolute_difference_as_percent_of_the_mean_size": 15.7, "mean_absolute_difference_in_changes_between_members_as_percent_of_their_mean_size": 30.6}, "rev-vdW-DF2 against r²SCAN+rVV10": {"on_each_member's_sign": {"agree": 3, "disagree": 0}, "on_each_pair's_order": {"agree": 3, "disagree": 0}, "mean_difference": -0.213, "mean_absolute_difference_as_percent_of_the_mean_size": 19.2, "mean_absolute_difference_in_changes_between_members_as_percent_of_their_mean_size": 75.9}, "RPBE against r²SCAN+rVV10": {"on_each_member's_sign": {"agree": 3, "disagree": 0}, "on_each_pair's_order": {"agree": 3, "disagree": 0}, "mean_difference": 0.417, "mean_absolute_difference_as_percent_of_the_mean_size": 22.2, "mean_absolute_difference_in_changes_between_members_as_percent_of_their_mean_size": 50.9}}}]}